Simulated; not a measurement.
{"material": "Pbca ZnAs(010) on R-3 ZnSnF₆(01-12)", "family": "junctions of semiconductors and insulators", "design": {"substrate": "ZnSnF6", "film": "ZnAs", "fit": 1}, "method": "One abrupt interface between two stoichiometric slabs in vacuum, at 0 K, with the film strained to the substrate. Indices are on the axes of each space group's standard setting. Each crystal was relaxed beforehand in r²SCAN+rVV10 in VASP. The learned potential PET-MAD ranked its faces and endings, and with D3 chose the arrangement, and but for magnetic metals and some other magnets set the film's thinning and inner displacements and each slab's far face, which DFT holds as they are. r²SCAN+rVV10 in our DFT code (PAW, 480 eV, dipole correction) relaxed up to 6 Å on each side of the interface, and the same atoms of each slab alone, for up to three pairs of endings. The values are those of the pair with the highest work of separation less the cost of its two cuts, which is the potential's less what the bare slabs gain in DFT. Band edges are those of the unstrained bulk crystals in HSE06, plus any spin–orbit shift, lined up by the atoms' potentials in each slab's middle, and followed to the interface along any field there. The spin–orbit shifts of ZnSnF₆ and ZnAs are from r²SCAN in VASP.", "check_against_measurements": {"summary": "The valence offsets were compared with published measurements on 103 pairs, whatever face was measured, and the conduction offsets on 40, many of them derived from measured gaps. They were 0.91 and 0.93 eV off (root mean square). Half of the valence offsets were within 0.38 eV, but 19 missed by over 1 eV, and the worst by 3.9 eV. Sorted afterwards, those with a face that is said to be made neutral by a partly filled plane, or with a warning of a field, did no better than predicting no change, and those with a gap of over 6 eV were about 1.2 eV off. The work and the dipole are unchecked. About a fifth of the library was added after this comparison: most of its magnets, ordered alloys and semimetals, every crystal of over 24 atoms, and those with Pr, Nd or a noble gas.", "properties": {"valence offset": {"bar": "missed, with a mean error in a change of 0.92 eV, against a bar of 0.35 and 1.76 for predicting no change", "least_change_taken_as_resolved": "0.95 eV"}, "conduction offset": {"bar": "missed, with a mean error in a change of 0.70 eV, against a bar of 0.35 and 1.42 for predicting no change", "least_change_taken_as_resolved": "0.95 eV"}}}, "known_limit": "Our DFT code often warns that a k-mesh, which is shifted off Γ, lacks the crystal's symmetry. For 107 bulk crystals with that warning, the HSE06 gaps were within 0.1 eV of VASP's. Its effect on the slabs is untested.", "warnings": ["Nothing tests how far the two crystals would react in time, or whether this interface could be grown. Other faces, endings or oxygen contents can give very different values."], "caution": "Some of these results are doubtful; see the notes after them.", "substrate": {"formula": "ZnSnF6", "space_group": "R-3", "lattice_lengths_A": [5.0, 5.0, 13.991], "face": "(01-12)", "cells_in_the_ending": 1, "outer_planes_before_relaxing": "F, F₂ at 1.3 Å, ZnSn at 1.8 Å, F₂ at 2.4 Å (the cut goes through a plane of F₂, and leaves it partly filled, with F)", "on_the_relaxed_bare_face": "each element's outermost atom lies at a depth of 0.0 Å for F, 1.7 Å for Sn and 2.0 Å for Zn", "hse06_gap_eV": 6.33, "r2scan_rvv10_gap_without_spin_orbit_coupling_eV": 4.55, "spin_orbit_coupling_included": true, "bare_ionisation_energy_eV": 11.96, "bare_electron_affinity_eV": 5.64}, "film": {"formula": "ZnAs", "space_group": "Pbca", "lattice_lengths_A": [5.661, 7.215, 7.531], "face": "(010)", "cells_in_the_ending": 1, "outer_planes_before_relaxing": "Zn₂, As₂ at 0.3 Å, As₂ at 1.4 Å, Zn₂ at 1.7 Å", "on_the_relaxed_bare_face": "each element's outermost atom lies at a depth of 0.0 Å for As and 0.6 Å for Zn", "note": "The lattice lengths are the unstrained crystal's, and the bare levels the strained film's.", "hse06_gap_eV": 0.91, "r2scan_rvv10_gap_without_spin_orbit_coupling_eV": 0.78, "spin_orbit_coupling_included": true, "bare_ionisation_energy_eV": 4.81, "bare_electron_affinity_eV": 3.9}, "fit": "2 cells of ZnAs(010) on 3 of ZnSnF₆(01-12), with [100] along [01-1-1], in 82.3 Å² and 232 atoms; the film is strained by −0.4% and −3.1% in the plane and +1.3% along its normal", "values": {"valence_offset_eV": 6.29, "conduction_offset_eV": 0.88, "work_of_separation_J_per_m2": 0.27, "shortest_distance_across_A": 2.16, "interface_dipole_eV": -0.86, "alignment": "staggered (type II), with the lower conduction edge in ZnSnF₆ and the higher valence edge in ZnAs"}, "standard_errors": {"valence_offset_eV": 0.2, "conduction_offset_eV": 0.2, "interface_dipole_eV": 0.2}, "definitions": {"valence_offset_eV": "The film's valence edge less the substrate's.", "conduction_offset_eV": "The film's conduction edge less the substrate's.", "work_of_separation_J_per_m2": "The energy to part the interface into two relaxed slabs, with the film still strained.", "shortest_distance_across_A": "The shortest distance between an atom of the substrate and one of the film.", "interface_dipole_eV": "How far joining raises the film's levels against the substrate's, from where a common vacuum level puts them.", "standard_errors": "Rough allowances for tied endings, a field in a slab, charge in r²SCAN's bands or a semimetal's gap on the k-mesh. They aren't statistical, and leave out the method's own error."}, "search": ["the learned potential PET-MAD, with D3's dispersion, relaxed 32 placings, and has a work of separation of 0.47 J/m² for this one", "ZnSnF₆ ends, before relaxing and in one cell of its face, in F, F₂ at 1.3 Å, ZnSn at 1.8 Å, F₂ at 2.4 Å (the cut goes through a plane of F₂, and leaves it partly filled, with F)", "ZnAs ends, before relaxing and in one cell of its face, in Zn₂, As₂ at 0.3 Å, As₂ at 1.4 Å, Zn₂ at 1.7 Å"], "other_endings": [], "bonding": "shortest distance across 2.16 Å (Zn–F, the film's atom first); contacts within 1.17 times their covalent radii and 0.7 Å of both atoms' shortest: none", "structure": {"cell_A": [[0.0, 5.485, 0.0], [-15.0, 0.0, 0.0], [0.0, 0.0, 57.6]], "symbols": "F F F Zn Sn F F F F F F Zn Sn F F F F F F Zn Sn F F F F F F Zn Sn F F F F F F Zn Sn F F F F F F Zn Sn F F F F F F Zn Sn F F F F F F Zn Sn F F F F F F Zn Sn F F F F F F Zn Sn F F F F F F Zn Sn F F F F F F Zn Sn F F F F F F Zn Sn F F F F F F Zn Sn F F F F F F Zn Sn F F F Zn Zn As As As As Zn Zn Zn Zn As As As As Zn Zn Zn Zn As As As As Zn Zn Zn Zn As As As As Zn Zn Zn Zn As As As As Zn Zn Zn Zn As As As As Zn Zn Zn Zn As As As As Zn Zn Zn Zn As As As As Zn Zn Zn Zn As As As As Zn Zn Zn Zn As As As As Zn Zn Zn Zn As As As As Zn Zn Zn Zn As As As As Zn Zn Zn Zn As As As As Zn Zn Zn Zn As As As As Zn Zn", "substrate_atoms": 120, "positions_from_the_learned_potential_A": [[-6.79, 4.76, 6.87], [-8.51, 2.9, 8.12], [-9.15, 0.16, 8.18], [-4.99, 1.8, 8.82], [-7.52, 4.57, 8.62], [-5.96, 3.46, 9.2], [-6.63, 0.79, 9.21], [-8.17, 4.37, 10.49], [-9.21, 1.62, 10.63], [-5.87, 5.19, 11.86], [-6.59, 2.42, 11.87], [-7.5, 4.13, 12.42], [-5.0, 1.39, 12.42], [-8.39, 0.37, 12.96], [-9.13, 3.08, 12.97], [-5.74, 1.16, 14.24], [-6.76, 3.89, 14.28], [-8.37, 1.98, 15.56], [-9.11, 4.69, 15.56], [-5.0, 0.93, 16.1], [-7.5, 3.67, 16.1], [-5.89, 2.65, 16.64], [-6.63, 5.36, 16.65], [-8.24, 3.44, 17.92], [-9.26, 0.69, 17.96], [-5.87, 4.26, 19.24], [-6.61, 1.48, 19.24], [-7.51, 3.2, 19.76], [-5.0, 0.46, 19.74], [-8.41, 4.91, 20.34], [-9.11, 2.12, 20.38], [-5.8, 0.25, 21.56], [-6.67, 2.96, 21.68], [-8.18, 0.93, 22.88], [-9.02, 3.76, 22.74], [-9.84, 5.45, 23.22], [-7.48, 2.71, 23.46], [-5.91, 1.67, 24.15], [-6.58, 4.39, 24.11], [-8.53, 2.58, 25.06], [-1.79, 4.76, 6.87], [-3.51, 2.9, 8.12], [-4.15, 0.16, 8.18], [-14.99, 1.8, 8.82], [-2.52, 4.57, 8.62], [-0.96, 3.46, 9.2], [-1.63, 0.79, 9.21], [-3.17, 4.37, 10.49], [-4.21, 1.62, 10.63], [-0.87, 5.19, 11.86], [-1.59, 2.42, 11.87], [-2.5, 4.13, 12.42], [-0.0, 1.39, 12.42], [-3.39, 0.37, 12.96], [-4.13, 3.08, 12.97], [-0.74, 1.16, 14.24], [-1.76, 3.89, 14.28], [-3.37, 1.98, 15.56], [-4.11, 4.69, 15.56], [-0.0, 0.93, 16.1], [-2.5, 3.67, 16.1], [-0.89, 2.65, 16.64], [-1.63, 5.36, 16.65], [-3.24, 3.44, 17.92], [-4.26, 0.69, 17.96], [-0.87, 4.26, 19.24], [-1.61, 1.48, 19.24], [-2.52, 3.2, 19.76], [-14.99, 0.46, 19.75], [-3.43, 4.89, 20.39], [-4.1, 2.11, 20.39], [-0.7, 0.22, 21.64], [-1.83, 2.93, 21.75], [-3.44, 1.05, 23.22], [-4.1, 3.85, 23.1], [-5.14, 0.03, 23.35], [-2.51, 2.77, 23.58], [-0.94, 1.68, 24.14], [-1.52, 4.42, 24.09], [-3.28, 2.75, 25.42], [-11.79, 4.76, 6.87], [-13.51, 2.9, 8.12], [-14.15, 0.16, 8.18], [-9.99, 1.8, 8.82], [-12.52, 4.57, 8.62], [-10.96, 3.46, 9.2], [-11.63, 0.79, 9.21], [-13.17, 4.37, 10.49], [-14.21, 1.62, 10.63], [-10.87, 5.19, 11.86], [-11.59, 2.42, 11.87], [-12.5, 4.13, 12.42], [-10.0, 1.39, 12.42], [-13.39, 0.37, 12.96], [-14.13, 3.08, 12.97], [-10.74, 1.16, 14.24], [-11.76, 3.89, 14.28], [-13.37, 1.98, 15.56], [-14.11, 4.69, 15.56], [-10.0, 0.93, 16.1], [-12.5, 3.67, 16.1], [-10.89, 2.65, 16.64], [-11.63, 5.36, 16.65], [-13.24, 3.44, 17.92], [-14.26, 0.69, 17.96], [-10.87, 4.26, 19.24], [-11.61, 1.48, 19.24], [-12.51, 3.2, 19.76], [-9.99, 0.46, 19.74], [-13.43, 4.89, 20.39], [-14.11, 2.12, 20.39], [-10.81, 0.22, 21.54], [-11.93, 3.04, 21.78], [-13.36, 1.16, 23.43], [-13.9, 3.9, 23.69], [-0.01, 0.05, 23.45], [-12.24, 2.79, 23.69], [-10.63, 1.66, 23.78], [-11.27, 4.47, 24.16], [-12.18, 2.48, 25.64], [-14.67, 0.14, 50.07], [-1.51, 2.88, 50.06], [-5.45, 1.7, 50.73], [-3.23, 4.44, 50.72], [-14.27, 3.24, 49.34], [-1.91, 0.49, 49.34], [-4.91, 5.18, 49.06], [-3.77, 2.43, 49.06], [-14.7, 2.29, 47.11], [-1.48, 5.04, 47.11], [-5.43, 0.49, 46.79], [-3.25, 3.24, 46.79], [-14.49, 4.45, 45.74], [-1.7, 1.72, 45.73], [-5.22, 2.67, 45.43], [-3.46, 5.4, 45.42], [-14.71, 5.4, 43.48], [-1.47, 2.67, 43.47], [-5.45, 1.72, 43.17], [-3.24, 4.45, 43.16], [-14.49, 3.23, 42.08], [-1.7, 0.49, 42.08], [-5.23, 5.03, 41.77], [-3.47, 2.27, 41.77], [-14.72, 2.27, 39.82], [-1.48, 5.03, 39.82], [-5.45, 0.49, 39.5], [-3.24, 3.22, 39.51], [-14.49, 4.45, 38.43], [-1.7, 1.72, 38.42], [-5.22, 2.67, 38.12], [-3.46, 5.4, 38.11], [-14.71, 5.4, 36.16], [-1.47, 2.67, 36.16], [-5.45, 1.72, 35.86], [-3.24, 4.45, 35.85], [-14.49, 3.23, 34.76], [-1.7, 0.49, 34.77], [-5.23, 5.03, 34.45], [-3.47, 2.27, 34.46], [-14.72, 2.27, 32.51], [-1.48, 5.03, 32.51], [-5.45, 0.49, 32.19], [-3.24, 3.22, 32.2], [-14.5, 4.45, 31.17], [-1.7, 1.7, 31.15], [-5.23, 2.67, 30.82], [-3.45, 5.39, 30.8], [-0.0, 5.31, 28.94], [-1.3, 2.5, 28.88], [-5.51, 1.77, 28.57], [-3.0, 4.44, 28.57], [-14.56, 3.27, 27.3], [-1.65, 0.47, 27.25], [-5.27, 4.87, 27.96], [-3.4, 2.19, 27.42], [-7.17, 0.14, 50.07], [-9.01, 2.88, 50.06], [-12.95, 1.7, 50.73], [-10.73, 4.44, 50.72], [-6.77, 3.24, 49.34], [-9.41, 0.49, 49.34], [-12.41, 5.18, 49.06], [-11.27, 2.43, 49.06], [-7.2, 2.29, 47.11], [-8.98, 5.04, 47.11], [-12.93, 0.49, 46.79], [-10.75, 3.24, 46.79], [-6.99, 4.45, 45.74], [-9.2, 1.72, 45.73], [-12.72, 2.67, 45.43], [-10.96, 5.4, 45.42], [-7.21, 5.4, 43.48], [-8.97, 2.67, 43.47], [-12.95, 1.72, 43.17], [-10.74, 4.45, 43.16], [-6.99, 3.23, 42.08], [-9.2, 0.49, 42.08], [-12.73, 5.03, 41.77], [-10.97, 2.27, 41.77], [-7.22, 2.27, 39.82], [-8.98, 5.03, 39.82], [-12.95, 0.49, 39.5], [-10.74, 3.22, 39.51], [-6.99, 4.45, 38.43], [-9.2, 1.72, 38.42], [-12.72, 2.67, 38.12], [-10.96, 5.4, 38.11], [-7.21, 5.4, 36.16], [-8.97, 2.67, 36.16], [-12.95, 1.72, 35.86], [-10.74, 4.45, 35.85], [-6.99, 3.23, 34.76], [-9.2, 0.49, 34.77], [-12.73, 5.03, 34.45], [-10.97, 2.27, 34.46], [-7.22, 2.27, 32.51], [-8.98, 5.03, 32.51], [-12.95, 0.49, 32.19], [-10.74, 3.22, 32.2], [-7.01, 4.46, 31.14], [-9.2, 1.7, 31.1], [-12.73, 2.66, 30.81], [-10.95, 5.38, 30.77], [-7.57, 5.25, 28.85], [-8.79, 2.46, 28.76], [-13.16, 1.74, 28.59], [-10.53, 4.42, 28.52], [-6.92, 3.24, 27.28], [-9.23, 0.47, 27.12], [-12.79, 4.83, 27.88], [-11.04, 2.12, 27.42]], "relaxed_positions_A": [[-6.79, 4.76, 6.87], [-8.51, 2.9, 8.12], [-9.15, 0.16, 8.18], [-4.99, 1.8, 8.82], [-7.52, 4.57, 8.62], [-5.96, 3.46, 9.2], [-6.63, 0.79, 9.21], [-8.17, 4.37, 10.49], [-9.21, 1.62, 10.63], [-5.87, 5.19, 11.86], [-6.59, 2.42, 11.87], [-7.5, 4.13, 12.42], [-5.0, 1.39, 12.42], [-8.39, 0.37, 12.96], [-9.13, 3.08, 12.97], [-5.74, 1.16, 14.24], [-6.76, 3.89, 14.28], [-8.37, 1.98, 15.56], [-9.11, 4.69, 15.56], [-5.0, 0.93, 16.1], [-7.5, 3.67, 16.1], [-5.89, 2.65, 16.64], [-6.63, 5.36, 16.65], [-8.24, 3.44, 17.92], [-9.26, 0.69, 17.96], [-5.87, 4.26, 19.24], [-6.61, 1.48, 19.24], [-7.49, 3.2, 19.81], [-5.0, 0.46, 19.76], [-8.38, 4.93, 20.29], [-9.12, 2.13, 20.35], [-5.78, 0.25, 21.56], [-6.7, 2.95, 21.69], [-8.19, 0.96, 22.89], [-8.98, 3.82, 22.71], [-9.84, 5.46, 23.3], [-7.5, 2.73, 23.5], [-5.92, 1.68, 24.13], [-6.57, 4.41, 24.08], [-8.61, 2.65, 25.05], [-1.79, 4.76, 6.87], [-3.51, 2.9, 8.12], [-4.15, 0.16, 8.18], [-14.99, 1.8, 8.82], [-2.52, 4.57, 8.62], [-0.96, 3.46, 9.2], [-1.63, 0.79, 9.21], [-3.17, 4.37, 10.49], [-4.21, 1.62, 10.63], [-0.87, 5.19, 11.86], [-1.59, 2.42, 11.87], [-2.5, 4.13, 12.42], [0.0, 1.39, 12.42], [-3.39, 0.37, 12.96], [-4.13, 3.08, 12.97], [-0.74, 1.16, 14.24], [-1.76, 3.89, 14.28], [-3.37, 1.98, 15.56], [-4.11, 4.69, 15.56], [0.0, 0.93, 16.1], [-2.5, 3.67, 16.1], [-0.89, 2.65, 16.64], [-1.63, 5.36, 16.65], [-3.24, 3.44, 17.92], [-4.26, 0.69, 17.96], [-0.87, 4.26, 19.24], [-1.61, 1.48, 19.24], [-2.5, 3.2, 19.81], [-15.0, 0.46, 19.77], [-3.41, 4.91, 20.35], [-4.12, 2.12, 20.35], [-0.67, 0.21, 21.63], [-1.86, 2.93, 21.75], [-3.44, 1.07, 23.18], [-4.1, 3.86, 23.04], [-5.12, 0.04, 23.38], [-2.53, 2.79, 23.62], [-0.94, 1.71, 24.11], [-1.55, 4.45, 24.06], [-3.34, 2.8, 25.4], [-11.79, 4.76, 6.87], [-13.51, 2.9, 8.12], [-14.15, 0.16, 8.18], [-9.99, 1.8, 8.82], [-12.52, 4.57, 8.62], [-10.96, 3.46, 9.2], [-11.63, 0.79, 9.21], [-13.17, 4.37, 10.49], [-14.21, 1.62, 10.63], [-10.87, 5.19, 11.86], [-11.59, 2.42, 11.87], [-12.5, 4.13, 12.42], [-10.0, 1.39, 12.42], [-13.39, 0.37, 12.96], [-14.13, 3.08, 12.97], [-10.74, 1.16, 14.24], [-11.76, 3.89, 14.28], [-13.37, 1.98, 15.56], [-14.11, 4.69, 15.56], [-10.0, 0.93, 16.1], [-12.5, 3.67, 16.1], [-10.89, 2.65, 16.64], [-11.63, 5.36, 16.65], [-13.24, 3.44, 17.92], [-14.26, 0.69, 17.96], [-10.87, 4.26, 19.24], [-11.61, 1.48, 19.24], [-12.5, 3.2, 19.8], [-10.0, 0.46, 19.76], [-13.41, 4.92, 20.34], [-14.13, 2.14, 20.35], [-10.77, 0.2, 21.54], [-11.95, 3.05, 21.76], [-13.37, 1.15, 23.35], [-13.92, 3.9, 23.61], [-0.02, 0.07, 23.49], [-12.27, 2.79, 23.7], [-10.62, 1.71, 23.68], [-11.3, 4.47, 24.15], [-12.2, 2.39, 25.6], [-14.66, 0.12, 50.06], [-1.5, 2.87, 50.06], [-5.45, 1.69, 50.72], [-3.22, 4.43, 50.72], [-14.26, 3.22, 49.33], [-1.91, 0.48, 49.34], [-4.91, 5.17, 49.05], [-3.76, 2.42, 49.05], [-14.69, 2.27, 47.1], [-1.48, 5.03, 47.1], [-5.42, 0.48, 46.78], [-3.24, 3.22, 46.78], [-14.48, 4.44, 45.73], [-1.69, 1.71, 45.72], [-5.21, 2.66, 45.42], [-3.45, 5.39, 45.41], [-14.7, 5.39, 43.47], [-1.46, 2.66, 43.46], [-5.44, 1.71, 43.16], [-3.23, 4.44, 43.15], [-14.48, 3.21, 42.07], [-1.69, 0.48, 42.07], [-5.22, 5.02, 41.76], [-3.47, 2.26, 41.76], [-14.72, 2.26, 39.81], [-1.47, 5.02, 39.81], [-5.44, 0.48, 39.5], [-3.23, 3.21, 39.5], [-14.48, 4.44, 38.42], [-1.69, 1.71, 38.41], [-5.21, 2.66, 38.11], [-3.45, 5.39, 38.1], [-14.7, 5.39, 36.16], [-1.46, 2.66, 36.15], [-5.44, 1.71, 35.85], [-3.23, 4.44, 35.84], [-14.48, 3.21, 34.76], [-1.69, 0.48, 34.76], [-5.22, 5.02, 34.45], [-3.47, 2.26, 34.45], [-14.72, 2.26, 32.5], [-1.47, 5.02, 32.5], [-5.44, 0.48, 32.19], [-3.23, 3.21, 32.19], [-14.5, 4.44, 31.14], [-1.69, 1.69, 31.13], [-5.22, 2.66, 30.81], [-3.45, 5.38, 30.8], [0.0, 5.3, 28.88], [-1.27, 2.48, 28.83], [-5.55, 1.73, 28.57], [-3.01, 4.42, 28.57], [-14.52, 3.28, 27.27], [-1.7, 0.47, 27.21], [-5.24, 4.87, 27.85], [-3.43, 2.17, 27.47], [-7.16, 0.12, 50.06], [-9.0, 2.87, 50.06], [-12.95, 1.69, 50.72], [-10.72, 4.43, 50.72], [-6.76, 3.22, 49.33], [-9.41, 0.48, 49.34], [-12.41, 5.17, 49.05], [-11.26, 2.42, 49.05], [-7.19, 2.27, 47.1], [-8.98, 5.03, 47.1], [-12.92, 0.48, 46.78], [-10.74, 3.22, 46.78], [-6.98, 4.44, 45.73], [-9.19, 1.71, 45.72], [-12.71, 2.66, 45.42], [-10.95, 5.39, 45.41], [-7.2, 5.39, 43.47], [-8.96, 2.66, 43.46], [-12.94, 1.71, 43.16], [-10.73, 4.44, 43.15], [-6.98, 3.21, 42.07], [-9.2, 0.48, 42.07], [-12.72, 5.02, 41.76], [-10.97, 2.26, 41.76], [-7.22, 2.26, 39.81], [-8.97, 5.02, 39.81], [-12.94, 0.48, 39.5], [-10.73, 3.21, 39.5], [-6.98, 4.44, 38.42], [-9.19, 1.71, 38.41], [-12.71, 2.66, 38.11], [-10.95, 5.39, 38.1], [-7.2, 5.39, 36.16], [-8.96, 2.66, 36.15], [-12.94, 1.71, 35.85], [-10.73, 4.44, 35.84], [-6.98, 3.21, 34.76], [-9.2, 0.48, 34.76], [-12.72, 5.02, 34.45], [-10.97, 2.26, 34.45], [-7.22, 2.26, 32.5], [-8.97, 5.02, 32.5], [-12.94, 0.48, 32.19], [-10.73, 3.21, 32.19], [-7.0, 4.45, 31.11], [-9.2, 1.69, 31.08], [-12.73, 2.66, 30.81], [-10.95, 5.37, 30.76], [-7.52, 5.29, 28.81], [-8.78, 2.46, 28.73], [-13.15, 1.72, 28.59], [-10.54, 4.39, 28.5], [-6.92, 3.26, 27.26], [-9.26, 0.46, 27.1], [-12.77, 4.85, 27.8], [-11.04, 2.1, 27.45]], "largest_force_eV_per_A": 0.03}, "notes_on_the_results": {"warnings": ["The slab of ZnSnF₆ carries a field, by which its levels are put 0.17 eV lower at the interface than in its middle. The values are less sure for that.", "ZnSnF₆'s bare levels, and so the dipole, are those of its partly filled plane, and may be far from a real surface's. So may the line-up, where the crystals hardly bond.", "In r²SCAN's narrower gaps the two crystals' bands overlap, so charge that passes between them may make the offsets too small.", "The comparison with measurements had no search of the whole zone, and took every spin–orbit shift from r²SCAN, so it doesn't test how the edges of ZnAs are found here."]}, "run_times": ["structure search with the learned potential PET-MAD and D3 (232 atoms): 719 s on 16 vCPUs (AMD EPYC).", "r²SCAN+rVV10 potentials and edges of a bulk crystal in our DFT code, 2 runs (8 to 16 atoms): 4 to 7 s each on 16 vCPUs (AMD EPYC).", "HSE06 band edges of a bulk crystal in our DFT code, 2 runs (8 to 16 atoms): 13 s each on 16 vCPUs (AMD EPYC).", "r²SCAN+rVV10 relaxation of a slab in our DFT code, 3 runs (112 to 232 atoms): 134 to 1,133 s each on 16 vCPUs (AMD EPYC, Intel Xeon).", "r²SCAN+rVV10 single point of a slab in our DFT code, 3 runs (112 to 232 atoms): 51 to 345 s each on 16 vCPUs (AMD EPYC).", "HSE06 band edges of ZnSnF₆, at listed points and over the zone, in our DFT code (8 atoms): 13 s on 16 vCPUs (AMD EPYC).", "HSE06 band edges of ZnAs, at listed points and over the zone, in our DFT code (16 atoms): 15 s on 16 vCPUs (AMD EPYC)."]}